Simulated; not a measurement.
{"material": "Pm-3m ScAl₃(100) on P4/nmm LaOBr(001)", "family": "metals on semiconductors and insulators", "design": {"substrate": "LaOBr", "film": "ScAl3", "fit": 1}, "method": "One abrupt interface between two stoichiometric slabs in vacuum, at 0 K, with the film strained to the substrate. Indices are on the axes of each space group's standard setting. Each crystal was relaxed beforehand in r²SCAN+rVV10 in VASP. The learned potential PET-MAD ranked its faces and endings, and with D3 chose the arrangement, and but for magnetic metals and some other magnets set the film's thinning and inner displacements and each slab's far face, which DFT holds as they are. r²SCAN+rVV10 in our DFT code (PAW, 480 eV, dipole correction) relaxed up to 6 Å on each side of the interface, and the same atoms of each slab alone, for up to three pairs of endings. The values are those of the pair with the highest work of separation less the cost of its two cuts, which is the potential's less what the bare slabs gain in DFT. Band edges are those of the unstrained bulk crystals in HSE06, plus any spin–orbit shift from r²SCAN in VASP, lined up by the atoms' potentials in each slab's middle, and followed to the interface along any field there.", "check_against_measurements": {"summary": "The barriers were compared with published measurements on 249 pairs, whatever face was measured and with a pair's two barriers related by its measured gap, and were 0.45 eV off for electrons and 0.53 for holes (root mean square), with the largest misses on wide gaps. Their differences between two substrates under one metal beat predicting none, though for electrons only narrowly without the gaps of over 5 eV, but those between two metals on one substrate didn't: they were 0.44 eV off against 0.38, though 70% of those measured at 0.2 eV or more had the right sign. The works were compared with those of 62 pairs, mostly from liquid drops on ceramics or glass and then raised by 28% (the median by which the solid metals' calculated surface energies exceed their liquids' measured surface tensions), and were 0.76 J/m² too high on average, most of all on nitrides, SiC and diamond, and their differences were worse than predicting none (1.04 against 0.54 J/m²). The dipole is unchecked. Where two metals' barriers were calculated to differ by 0.65 eV or more, the measured difference was typically a third of that, so a ranking of metals is the calculation's, and may not hold in real contacts. The 25 electron barriers that were calculated at 0.6 eV or less, with 1.5 eV or more for holes, were 0.5 eV too low on average. About a fifth of the library was added after this comparison: most of its magnets, ordered alloys and semimetals, every crystal of over 24 atoms, and those with Pr, Nd or a noble gas. Eleven electron barriers with those metals, seven of them Cr's, were then 0.77 eV off, or 0.43 without Cr on BN, which was 2.2 eV too low. Three more were stopped unfinished.", "properties": {"electron barrier": {"bar": "missed, with an error in a change of substrate of 0.63 eV, against a bar of 0.40 and 1.31 for predicting no change", "least_change_taken_as_resolved": "0.65 eV"}, "hole barrier": {"bar": "missed, with an error in a change of substrate of 0.80 eV, against a bar of 0.40 and 1.71 for predicting no change", "least_change_taken_as_resolved": "0.8 eV"}}, "failed": {"a barrier's change between two metals on one substrate": "an error of 0.44 eV, against a bar of 0.40 and 0.38 for predicting no change", "work of separation": "an error in a change of 1.04 J/m², against a bar of 0.45 and 0.54 for predicting no change"}}, "known_limit": "Against measurements of liquid metals on crystals with a gap, this method's works of separation did worse than predicting no change. They are those of ideal, clean faces, and can be many times the measured ones, above all on diamond, SiC and nitrides.", "warnings": ["Nothing tests how far the two crystals would react in time, or whether this interface could be grown. Other faces, endings or oxygen contents can give very different values."], "substrate": {"formula": "LaOBr", "space_group": "P4/nmm", "lattice_lengths_A": [4.143, 4.143, 7.401], "face": "(001)", "cells_in_the_ending": 1, "outer_planes_before_relaxing": "Br, La at 1.5 Å, O₂ at 2.7 Å", "on_the_relaxed_bare_face": "each element's outermost atom lies at a depth of 0.0 Å for Br, 1.6 Å for La and 2.8 Å for O", "hse06_gap_eV": 5.02, "r2scan_rvv10_gap_without_spin_orbit_coupling_eV": 4.18, "spin_orbit_coupling_included": true, "bare_ionisation_energy_eV": 7.65, "bare_electron_affinity_eV": 2.63}, "film": {"formula": "ScAl3", "space_group": "Pm-3m", "lattice_lengths_A": [4.079, 4.079, 4.079], "face": "(100)", "cells_in_the_ending": 1, "outer_planes_before_relaxing": "ScAl, Al₂ at 2.0 Å", "on_the_relaxed_bare_face": "each element's outermost atom lies at a depth of 0.0 Å for Sc and 0.1 Å for Al", "note": "The lattice lengths are the unstrained crystal's, and the bare levels the strained film's.", "bare_work_function_eV": 3.79}, "fit": "1 cell of ScAl₃(100) on 1 of LaOBr(001), with [001] along [100], in 17.2 Å² and 30 atoms; the film is strained by +1.6% and +1.6% in the plane and −0.8% along its normal", "values": {"electron_barrier_eV": 0.78, "hole_barrier_eV": 4.24, "work_of_separation_J_per_m2": 0.69, "shortest_distance_across_A": 2.76, "interface_dipole_eV": 0.38}, "standard_errors": {}, "definitions": {"electron_barrier_eV": "The substrate's conduction edge less the Fermi level.", "hole_barrier_eV": "The Fermi level less the substrate's valence edge.", "work_of_separation_J_per_m2": "The energy to part the interface into two relaxed slabs, with the film still strained.", "shortest_distance_across_A": "The shortest distance between an atom of the substrate and one of the film.", "interface_dipole_eV": "How far joining raises the film's levels against the substrate's, from where a common vacuum level puts them."}, "search": ["the learned potential PET-MAD, with D3's dispersion, relaxed 32 placings of 2 pairs of endings, and has a work of separation of 0.85 J/m² for this one", "LaOBr ends, before relaxing and in one cell of its face, in Br, La at 1.5 Å, O₂ at 2.7 Å", "ScAl₃ ends, before relaxing and in one cell of its face, in ScAl, Al₂ at 2.0 Å"], "other_endings": ["in the same DFT with ScAl₃ ending in Al₂, ScAl at 2.0 Å, which ranks 0.51 J/m² behind: electron barrier 1.16 eV, hole barrier 3.87 eV, dipole +0.67 eV and work of separation 0.22 J/m², with a bare work function of 4.46 eV for ScAl₃ and Al–Br nearest across (its joined cell's furthest atom, of Al, moved 0.08 Å)"], "bonding": "shortest distance across 2.76 Å (Sc–Br, the film's atom first); contacts within 1.17 times their covalent radii and 0.7 Å of both atoms' shortest: Sc–Br 5.8 per nm² at 2.76 Å", "structure": {"cell_A": [[4.143, 0.0, 0.0], [0.0, 4.143, 0.0], [0.0, 0.0, 48.0]], "symbols": "Br La O O La Br Br La O O La Br Br La O O La Br Al Al Sc Al Al Al Sc Al Al Al Sc Al", "substrate_atoms": 18, "positions_from_the_learned_potential_A": [[2.07, 0.0, 7.38], [0.0, 2.07, 8.97], [0.01, 0.0, 10.17], [2.08, 2.07, 10.16], [2.07, 0.0, 11.37], [0.0, 2.07, 12.86], [2.07, 0.0, 14.88], [0.0, 2.07, 16.38], [0.0, 0.0, 17.57], [2.07, 2.07, 17.57], [2.07, 0.0, 18.77], [0.0, 2.07, 20.26], [2.07, 0.0, 22.28], [4.14, 2.07, 23.7], [0.0, 4.14, 24.95], [2.07, 2.07, 24.94], [2.07, 4.14, 26.1], [4.14, 2.07, 27.66], [2.06, 2.07, 40.62], [4.14, 4.14, 40.62], [4.14, 2.07, 38.55], [2.07, 4.14, 38.61], [2.07, 2.07, 36.54], [4.14, 4.14, 36.54], [4.14, 2.07, 34.52], [2.07, 4.14, 34.5], [2.07, 2.07, 32.46], [4.14, 0.0, 32.46], [4.14, 2.07, 30.39], [2.07, 0.0, 30.58]], "relaxed_positions_A": [[2.07, 0.0, 7.38], [0.0, 2.07, 8.97], [0.01, 0.0, 10.17], [2.08, 2.07, 10.16], [2.07, 0.0, 11.37], [0.0, 2.07, 12.86], [2.07, 0.0, 14.88], [0.0, 2.07, 16.38], [0.0, 0.0, 17.57], [2.07, 2.07, 17.57], [2.07, 0.0, 18.77], [0.0, 2.07, 20.26], [2.07, 0.0, 22.28], [4.14, 2.07, 23.78], [-0.0, 4.14, 24.98], [2.07, 2.07, 24.98], [2.07, 4.14, 26.18], [4.14, 2.07, 27.61], [2.07, 2.07, 40.57], [4.15, 4.14, 40.57], [4.14, 2.07, 38.5], [2.07, 4.14, 38.56], [2.07, 2.07, 36.49], [4.14, 4.14, 36.49], [4.14, 2.07, 34.45], [2.07, 4.14, 34.46], [2.07, 2.07, 32.41], [4.14, -0.0, 32.41], [4.14, 2.07, 30.37], [2.07, -0.0, 30.54]], "largest_force_eV_per_A": 0.003}, "run_times": ["structure search with the learned potential PET-MAD and D3 (30 atoms): 101 s on 16 vCPUs (AMD EPYC).", "r²SCAN+rVV10 potentials and edges of a bulk crystal in our DFT code (6 atoms): 14 s on 16 vCPUs (Intel Xeon).", "HSE06 band edges of a bulk crystal in our DFT code (6 atoms): 6 s on 16 vCPUs (AMD EPYC).", "r²SCAN+rVV10 relaxation of a slab in our DFT code, 5 runs (12 to 30 atoms): 18 to 181 s each on 16 vCPUs (AMD EPYC, Intel Xeon).", "r²SCAN+rVV10 single point of a slab in our DFT code, 5 runs (12 to 30 atoms): 11 to 68 s each on 16 vCPUs (Intel Xeon)."]}